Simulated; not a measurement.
{"formula": "V12RhSn3", "space_group": "Pmmm", "property": "magnetic ground state among collinear orders", "method": {"name": "r²SCAN", "program": "dft", "known_error": "On metals of V to Ni other than oxides and halides in our tests, it told rightly whether a magnet has a net moment or is an antiferromagnet in 82 of 96, made strong magnets' net moments 14% too large on average, and gave moments to 13 of 22 that have no magnetic order. Its competing phases and elements may have used any of our builds. Put on one zero, their energies agreed within 0.13 meV per atom in nine of ten, but about one magnetic run in fifty ended in another state."}, "notes": ["The moments are spins alone, and a site's is that within a sphere whose radius is about 0.4 of its atom's shortest bond.", "A label such as V2 counts that element's sites, in the structure's order.", "The values with spin–orbit coupling rest on a further run, with no atom moved and the spins started along c. All the others leave it out.", "Plain r²SCAN's moments in the antiferromagnetic metals that we tested were about right where the measured ones are large, but 1 to 2 μB too high where those are about 2 μB or less. Plain r²SCAN also gives moments, small or large, to many metals that have no magnetic order."], "caution": "Some of these results are doubtful; see the notes after them.", "values": {"magnetic_order": "antiferromagnetic", "kind_of_order_is_decided_in_this_method": true, "net_moment_μB_per_formula_unit": 0.0, "site_moments_μB": {"V2": [1.21, -1.21], "V3": [0.76, -0.76], "V4": [1.23, -1.23], "V5": [0.67, -0.67]}, "with_spin_orbit": {"sizes_of_spin_moments_μB": {"V": {"from": 0.01, "to": 1.23}}}, "without_it_on_the_same_k_points": {"sizes_of_spin_moments_μB": {"V": {"from": 0.01, "to": 1.23}}}, "list_of_orders": [{"order": "the ground state's order (spins opposed in all of the V3–V3 pairs at 2.24 Å, none of the V5–V5 pairs at 2.37 Å, all of the V2–V2 pairs at 2.40 Å, all of the V4–V4 pairs at 2.58 Å and all of the V4–V5 pairs at 2.98 Å)", "energy_meV_per_magnetic_atom": -12.0}, {"order": "spins opposed in all of the V3–V3 pairs at 2.24 Å, all of the V1–V1 pairs at 2.35 Å, none of the V5–V5 pairs at 2.37 Å, all of the V2–V2 pairs at 2.40 Å, all of the V4–V4 pairs at 2.58 Å and all of the V4–V5 pairs at 2.98 Å (0.3 to 0.8 μB on V)", "energy_meV_per_magnetic_atom": -7.8}, {"order": "spins opposed in all of the V1–V1 pairs at 2.35 Å, all of the V5–V5 pairs at 2.37 Å and all of the V2–V2 pairs at 2.40 Å (0.5 to 0.8 μB on only 2/3 of the V)", "energy_meV_per_magnetic_atom": -5.7}, {"order": "spins opposed in none of the V5–V5 pairs at 2.37 Å, none of the V2–V2 pairs at 2.40 Å, none of the V4–V4 pairs at 2.58 Å and all of the V4–V5 pairs at 2.98 Å (0.2 μB on only half of the V)", "energy_meV_per_magnetic_atom": 0}]}, "structure": {"cell": {"a": 4.917, "b": 4.916, "c": 9.83}, "sites": [["V", "2m", 0, 0.2603, 0], ["V", "2n", 0, 0.2482, 0.5], ["V", "2s", 0.5, 0, 0.1148], ["V", "2s", 0.5, 0, 0.3691], ["V", "4x", 0.2541, 0.5, 0.2398], ["Rh", "1f", 0.5, 0.5, 0], ["Sn", "1h", 0.5, 0.5, 0.5], ["Sn", "2q", 0, 0, 0.2487]], "relaxed_in": "r²SCAN", "starting_structure": "a guess, made by putting other elements into a known structure and scaling its cell"}, "ground_state": {"method": "r²SCAN", "program": "dft", "energy_above_hull_meV_per_atom": 42}, "notes_on_the_results": {"notes": ["By their coarse meshes of k-points, the list's energies can be several meV off.", "Spins are opposed in all of the V3–V3 pairs at 2.26 Å and in none of the V5–V5 pairs at 2.42 Å.", "This is the lowest state found from 47 collinear starts. The list's distances and energies, per magnetic atom, are from rougher runs with fewer k-points, on the structure relaxed from parallel spins. With the two compared states relaxed and with the full k-points, this state lies 16.8 meV per magnetic atom below the state that parallel spins led to. Some spins of a parallel start turned over by themselves, so there is no relaxed parallel state to compare with. The list leaves out further states, from −4.9 up. The atoms that count as magnetic here are 5/6 of the V.", "In its magnetic order, a distortion shifts atoms by up to 0.02 Å, which is averaged out in the structure that is given."]}}